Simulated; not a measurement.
{"title": "Ordered monolayers of R–COOH (R = 1H,1H,2H,2H-perfluorodecyl) on bare Ag(111)", "method": "Plane-wave PAW DFT in VASP 6.6.1, at 0 K with no vibrations. rev-vdW-DF2 relaxed the structures, and r²SCAN+rVV10, optB88-vdW and BEEF-vdW are single points on those. The three vdW-DFs use VASP's recommended PAW datasets at 500 eV, and r²SCAN+rVV10 harder ones at 600 eV. The single points have real-space projectors, a dipole correction and on a metal a finer mesh of k-points than the relaxations. Smearing is Gaussian, of 0.15 eV on a metal and otherwise 0.03, and energies are extrapolated to none. At each density, rigid molecules with extended chains were packed from random starts, the learned potential PET-MAD-S with D3 relaxed and varied the best of those, and DFT relaxed the lowest few. The free molecule is the lowest of up to four conformers, with its chain extended.", "known_errors": "This kind of calculation missed our marks against measured monolayers, each of which was compared at its measured density, or else at the one with the lowest energy per molecule. For 33 layers the change of work function was off by 0.5 to 0.6 eV (69 to 87%, by the functional), mostly too negative, which is about as poor as guessing one value. Only 8 of those were measured from a clean face, and there rev-vdW-DF2 was off by 0.4 eV (56%). The tilts of 22 were off by 23° (109%), mostly too large. The thicknesses of 13 were off by 18%, and the densities of 18 by 19%, both mostly too small. The energies are unchecked. A second, harder search of 55 random layers found a packing over 0.1 eV lower for 3 of them, by up to 0.3 eV (16%). It moved their changes of work function, which depend strongly on the packing, by about 0.14 eV (12%) on average, and by up to 1.6 eV. Finer k-points moved 16 layers' energies by at most 0.02 eV (0.3% on average). The layer is a perfect crystal with at most three molecules in its cell, on a flat face. So small a cell can space the heads unevenly, which overstates a layer's crowding. A real layer has disordered chains, domains and pinholes, and may rebuild the face, as thiolates do on Cu, Ag and Au by binding adatoms. The search started from the stated form of the head, with acidic protons free to move, so another form may be lower. No barrier to forming the layer, or to its falling apart, was calculated. The energies leave out the entropy that a gas loses on binding, and any solvent, so they don't by themselves say which density forms. ", "face": {"name": "bare Ag(111)", "made": "The slab was cut from the bulk crystal, with 4 atomic layers. The lowest 2 are held at the bulk's places. It keeps the lattice constants of r²SCAN+rVV10, and was relaxed again in each layer's own cell."}, "molecule": {"formula": "C₁₁H₅F₁₇O₂", "smiles": "OC(=O)CCC(F)(F)C(F)(F)C(F)(F)C(F)(F)C(F)(F)C(F)(F)C(F)(F)C(F)(F)F", "R": "1H,1H,2H,2H-perfluorodecyl"}, "equation": "R–COOH → RCOO* + ½ H₂", "notation": "* marks what is on the face, and a negative energy is downhill from the clean face and the gas. A tilt is from the face's normal, and the thickness runs from the clean face's highest atom to each molecule's highest, both other than H, and is averaged over the cell's molecules. The change of work function is that of the vacuum level over the face, against that under the slab.", "layers": [{"molecules_per_nm²": 3.47, "area_per_molecule_Å²": 28.8, "molecules_in_the_cell": 1, "k_points": "8×8", "energy_of_the_equation_per_molecule_eV": {"rev-vdW-DF2": -0.91, "r²SCAN+rVV10": -1.33, "optB88-vdW": -1.55, "BEEF-vdW": -1.0}, "energy_per_area_in_rev-vdW-DF2_eV_per_nm²": -3.2, "change_of_work_function_eV": {"rev-vdW-DF2": 1.5, "r²SCAN+rVV10": 1.56, "optB88-vdW": 1.54, "BEEF-vdW": 1.72}, "work_function_of_the_clean_slab_eV": {"rev-vdW-DF2": 4.76, "r²SCAN+rVV10": 4.51, "optB88-vdW": 4.77, "BEEF-vdW": 4.63}, "tilt_of_each_tail_degrees": [35], "thickness_Å": 14.6, "gauche_bonds_within_the_cell's_tails": 0, "each_molecule's_bonds_to_the_face_Å": ["O–Ag 2.28, O–Ag 2.36, O–Ag 2.46"], "packings_relaxed_with_the_potential": 76, "DFT's_other_packings_above_it_eV_per_molecule": [0.03, 0.08]}, {"molecules_per_nm²": 2.78, "area_per_molecule_Å²": 36.0, "molecules_in_the_cell": 1, "k_points": "6×9", "energy_of_the_equation_per_molecule_eV": {"rev-vdW-DF2": -0.87, "r²SCAN+rVV10": -1.27, "optB88-vdW": -1.45, "BEEF-vdW": -0.92}, "energy_per_area_in_rev-vdW-DF2_eV_per_nm²": -2.4, "change_of_work_function_eV": {"rev-vdW-DF2": 1.25, "r²SCAN+rVV10": 1.29, "optB88-vdW": 1.29, "BEEF-vdW": 1.43}, "work_function_of_the_clean_slab_eV": {"rev-vdW-DF2": 4.77, "r²SCAN+rVV10": 4.53, "optB88-vdW": 4.79, "BEEF-vdW": 4.65}, "tilt_of_each_tail_degrees": [48], "thickness_Å": 12.7, "gauche_bonds_within_the_cell's_tails": 0, "each_molecule's_bonds_to_the_face_Å": ["O–Ag 2.27, O–Ag 2.36, O–Ag 2.52"], "packings_relaxed_with_the_potential": 80, "DFT's_other_packings_above_it_eV_per_molecule": [0.03, 0.21]}, {"molecules_per_nm²": 2.32, "area_per_molecule_Å²": 43.2, "molecules_in_the_cell": 1, "k_points": "5×8", "energy_of_the_equation_per_molecule_eV": {"rev-vdW-DF2": -0.81, "r²SCAN+rVV10": -1.27, "optB88-vdW": -1.42, "BEEF-vdW": -0.67}, "energy_per_area_in_rev-vdW-DF2_eV_per_nm²": -1.9, "change_of_work_function_eV": {"rev-vdW-DF2": 0.6, "r²SCAN+rVV10": 0.62, "optB88-vdW": 0.61, "BEEF-vdW": 0.74}, "work_function_of_the_clean_slab_eV": {"rev-vdW-DF2": 4.78, "r²SCAN+rVV10": 4.53, "optB88-vdW": 4.8, "BEEF-vdW": 4.65}, "tilt_of_each_tail_degrees": [55], "thickness_Å": 10.7, "gauche_bonds_within_the_cell's_tails": 1, "each_molecule's_bonds_to_the_face_Å": ["O–Ag 2.26, O–Ag 2.33"], "packings_relaxed_with_the_potential": 80, "DFT's_other_packings_above_it_eV_per_molecule": [0.0, 0.02]}], "between_the_densities": {"molecules_per_nm²_with_the_lowest_energy_per_molecule": {"rev-vdW-DF2": 3.47, "r²SCAN+rVV10": 3.47, "optB88-vdW": 3.47, "BEEF-vdW": 3.47}, "one_density_is_within_0.05_eV_of_the_lowest_in_every_method": true, "energy_of_each_added_molecule_eV": {"from 2.32 to 2.78 per nm²": {"rev-vdW-DF2": -1.2, "r²SCAN+rVV10": -1.3, "optB88-vdW": -1.6, "BEEF-vdW": -2.2}, "from 2.78 to 3.47 per nm²": {"rev-vdW-DF2": -1.1, "r²SCAN+rVV10": -1.6, "optB88-vdW": -1.9, "BEEF-vdW": -1.3}}, "note": "An added molecule's energy is a small difference between two layers, which magnifies their errors several times."}, "structure_of_one_layer": {"molecules_per_nm²": 3.47, "cell_Å": [[2.883, 4.993, 0.0], [-2.883, 4.993, 0.0], [0.0, 0.0, 42.0]], "atoms_Å": ["Ag -1.44 4.16 1.00 held", "Ag 0.00 3.33 3.35 held", "Ag 1.45 2.50 5.72", "Ag -0.01 6.65 8.07", "Ag 0.00 1.66 1.00 held", "Ag -1.44 5.82 3.35 held", "Ag 0.01 5.00 5.69", "Ag 1.44 4.16 8.06", "Ag 0.00 6.66 1.00 held", "Ag 1.44 5.82 3.35 held", "Ag 2.88 4.99 5.68", "Ag -1.42 4.14 7.99", "Ag 1.44 4.16 1.00 held", "Ag 0.00 8.32 3.35 held", "Ag 1.44 7.48 5.69", "Ag 0.03 1.67 8.00", "O 2.22 5.33 9.95", "C 1.46 6.07 10.69", "O 0.35 6.57 10.33", "C 1.97 6.43 12.07", "C 2.96 5.41 12.64", "C 3.55 5.93 13.93", "F 2.55 6.37 14.77", "F 4.37 7.02 13.68", "C 4.40 4.87 14.71", "F 3.64 3.74 14.82", "F 5.49 4.57 13.92", "C 4.90 5.29 16.14", "F 5.67 6.40 16.00", "F 3.80 5.60 16.89", "C 5.71 4.20 16.91", "F 4.93 3.09 17.04", "F 6.82 3.88 16.18", "C 6.18 4.63 18.36", "F 6.99 5.72 18.24", "F 5.07 4.98 19.08", "C 6.95 3.53 19.16", "F 6.14 2.43 19.29", "F 8.07 3.17 18.45", "C 7.41 3.96 20.59", "F 8.24 5.03 20.50", "F 6.31 4.31 21.33", "C 8.16 2.86 21.41", "F 7.37 1.79 21.63", "F 8.51 3.39 22.60", "F 9.28 2.46 20.77", "H 1.11 6.58 12.74", "H 2.46 7.42 11.96", "H 3.78 5.23 11.93", "H 2.46 4.45 12.83"]}, "run_times": ["rev-vdW-DF2 relaxation of a molecule in VASP, with the learned potential PET-MAD-S choosing the steps, 2 runs (35 atoms): 858 to 1,319 s each on 32 vCPUs (AMD EPYC).", "single points of a molecule in VASP, in rev-vdW-DF2, optB88-vdW, BEEF-vdW (35 atoms): 770 s on 32 vCPUs (Intel Xeon).", "single points of a molecule in VASP, in r²SCAN+rVV10 (35 atoms): 726 s on 32 vCPUs (AMD EPYC).", "rev-vdW-DF2 relaxation of a molecule in VASP, with the learned potential PET-MAD-S choosing the steps (2 atoms): 160 s on 8 vCPUs (AMD EPYC).", "single points of a molecule in VASP, in rev-vdW-DF2, optB88-vdW, BEEF-vdW (2 atoms): 206 s on 8 vCPUs (AMD EPYC).", "single points of a molecule in VASP, in r²SCAN+rVV10 (2 atoms): 183 s on 8 vCPUs (AMD EPYC).", "search over packings with the learned potential PET-MAD-S and D3, 3 runs (50 to 58 atoms): 287 to 379 s each on 16 vCPUs (AMD EPYC).", "rev-vdW-DF2 relaxation in VASP, with the learned potential PET-MAD-S choosing the steps, 11 runs (16 to 50 atoms): 398 to 2,768 s each on 16 vCPUs (AMD EPYC, Intel Xeon).", "single points in VASP, in rev-vdW-DF2, optB88-vdW, BEEF-vdW, 7 runs (16 to 50 atoms): 939 to 2,822 s each on 16 vCPUs (AMD EPYC).", "single points in VASP, in r²SCAN+rVV10, 6 runs (16 to 58 atoms): 1,772 to 5,210 s each on 32 vCPUs (AMD EPYC).", "single points in VASP, in rev-vdW-DF2, with spin (50 atoms): 1,556 s on 16 vCPUs (AMD EPYC).", "rev-vdW-DF2 relaxation in VASP, with the learned potential PET-MAD-S choosing the steps, 6 runs (54 to 58 atoms): 1,203 to 2,340 s each on 32 vCPUs (AMD EPYC).", "single points in VASP, in rev-vdW-DF2, optB88-vdW, BEEF-vdW, 3 runs (54 to 58 atoms): 1,803 to 2,135 s each on 32 vCPUs (AMD EPYC, Intel Xeon).", "single points in VASP, in rev-vdW-DF2, with spin, 2 runs (54 to 58 atoms): 744 to 837 s each on 32 vCPUs (AMD EPYC)."]}